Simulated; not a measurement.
{"material": "Pm-3m Ti₃AlC(100) on P6₃/m Si₃N₄(10-10)", "family": "metals on semiconductors and insulators", "design": {"substrate": "Si3N4", "film": "Ti3AlC", "fit": 1}, "method": "One abrupt interface between two stoichiometric slabs in vacuum, at 0 K, with the film strained to the substrate. Indices are on the axes of each space group's standard setting. Each crystal was relaxed beforehand in r²SCAN+rVV10 in VASP. The learned potential PET-MAD ranked its faces and endings, and with D3 chose the arrangement, and but for magnetic metals and some other magnets set the film's thinning and inner displacements and each slab's far face, which DFT holds as they are. r²SCAN+rVV10 in our DFT code (PAW, 480 eV, dipole correction) relaxed up to 6 Å on each side of the interface, and the same atoms of each slab alone, for up to three pairs of endings. The values are those of the pair with the highest work of separation less the cost of its two cuts, which is the potential's less what the bare slabs gain in DFT. Band edges are those of the unstrained bulk crystals in HSE06, plus any spin–orbit shift from r²SCAN in VASP, lined up by the atoms' potentials in each slab's middle, and followed to the interface along any field there.", "check_against_measurements": {"summary": "The barriers were compared with published measurements on 249 pairs, whatever face was measured and with a pair's two barriers related by its measured gap, and were 0.45 eV off for electrons and 0.53 for holes (root mean square), with the largest misses on wide gaps. Their differences between two substrates under one metal beat predicting none, though for electrons only narrowly without the gaps of over 5 eV, but those between two metals on one substrate didn't: they were 0.44 eV off against 0.38, though 70% of those measured at 0.2 eV or more had the right sign. The works were compared with those of 62 pairs, mostly from liquid drops on ceramics or glass and then raised by 28% (the median by which the solid metals' calculated surface energies exceed their liquids' measured surface tensions), and were 0.76 J/m² too high on average, most of all on nitrides, SiC and diamond, and their differences were worse than predicting none (1.04 against 0.54 J/m²). The dipole is unchecked. Where two metals' barriers were calculated to differ by 0.65 eV or more, the measured difference was typically a third of that, so a ranking of metals is the calculation's, and may not hold in real contacts. The 25 electron barriers that were calculated at 0.6 eV or less, with 1.5 eV or more for holes, were 0.5 eV too low on average. About a fifth of the library was added after this comparison: most of its magnets, ordered alloys and semimetals, every crystal of over 24 atoms, and those with Pr, Nd or a noble gas. Eleven electron barriers with those metals, seven of them Cr's, were then 0.77 eV off, or 0.43 without Cr on BN, which was 2.2 eV too low. Three more were stopped unfinished.", "properties": {"electron barrier": {"bar": "missed, with an error in a change of substrate of 0.63 eV, against a bar of 0.40 and 1.31 for predicting no change", "least_change_taken_as_resolved": "0.65 eV"}, "hole barrier": {"bar": "missed, with an error in a change of substrate of 0.80 eV, against a bar of 0.40 and 1.71 for predicting no change", "least_change_taken_as_resolved": "0.8 eV"}}, "failed": {"a barrier's change between two metals on one substrate": "an error of 0.44 eV, against a bar of 0.40 and 0.38 for predicting no change", "work of separation": "an error in a change of 1.04 J/m², against a bar of 0.45 and 0.54 for predicting no change"}}, "known_limit": "Against measurements of liquid metals on crystals with a gap, this method's works of separation did worse than predicting no change. They are those of ideal, clean faces, and can be many times the measured ones, above all on diamond, SiC and nitrides.", "warnings": ["Nothing tests how far the two crystals would react in time, or whether this interface could be grown. Other faces, endings or oxygen contents can give very different values."], "caution": "Some of these results are doubtful; see the notes after them.", "substrate": {"formula": "Si3N4", "space_group": "P6_3/m", "lattice_lengths_A": [7.597, 7.597, 2.903], "face": "(10-10)", "cells_in_the_ending": 1, "outer_planes_before_relaxing": "Si, N₃ at 0.6 Å, Si at 1.1 Å, Si at 1.5 Å", "on_the_relaxed_bare_face": "each element's outermost atom lies at a depth of 0.0 Å for N and 0.1 Å for Si", "hse06_gap_eV": 5.79, "r2scan_rvv10_gap_without_spin_orbit_coupling_eV": 4.97, "spin_orbit_coupling_included": false, "bare_ionisation_energy_eV": 7.54, "bare_electron_affinity_eV": 1.75}, "film": {"formula": "Ti3AlC", "space_group": "Pm-3m", "lattice_lengths_A": [4.163, 4.163, 4.163], "face": "(100)", "cells_in_the_ending": 1, "outer_planes_before_relaxing": "Ti₂C, TiAl at 2.1 Å", "on_the_relaxed_bare_face": "each element's outermost atom lies at a depth of 0.0 Å for C, 0.3 Å for Ti and 2.2 Å for Al", "note": "The lattice lengths are the unstrained crystal's, and the bare levels the strained film's.", "bare_work_function_eV": 4.4}, "fit": "5 cells of Ti₃AlC(100) on 4 of Si₃N₄(10-10), with [011] along [0001], in 88.2 Å² and 243 atoms; the film is strained by +3.2% and −1.4% in the plane and −0.4% along its normal", "values": {"electron_barrier_eV": 3.24, "hole_barrier_eV": 2.55, "work_of_separation_J_per_m2": 3.13, "shortest_distance_across_A": 1.84, "interface_dipole_eV": -0.59}, "standard_errors": {}, "definitions": {"electron_barrier_eV": "The substrate's conduction edge less the Fermi level.", "hole_barrier_eV": "The Fermi level less the substrate's valence edge.", "work_of_separation_J_per_m2": "The energy to part the interface into two relaxed slabs, with the film still strained.", "shortest_distance_across_A": "The shortest distance between an atom of the substrate and one of the film.", "interface_dipole_eV": "How far joining raises the film's levels against the substrate's, from where a common vacuum level puts them."}, "search": ["the learned potential PET-MAD, with D3's dispersion, relaxed 32 placings of 2 pairs of endings, and has a work of separation of 3.24 J/m² for this one", "Si₃N₄ ends, before relaxing and in one cell of its face, in Si, N₃ at 0.6 Å, Si at 1.1 Å, Si at 1.5 Å", "Ti₃AlC ends, before relaxing and in one cell of its face, in Ti₂C, TiAl at 2.1 Å"], "other_endings": ["in the same DFT with Ti₃AlC ending in TiAl, Ti₂C at 2.1 Å, which ranks 0.49 J/m² behind: electron barrier 3.49 eV, hole barrier 2.30 eV, dipole −1.54 eV and work of separation 2.63 J/m², with a bare work function of 3.70 eV for Ti₃AlC and Al–N nearest across (its joined cell's furthest atom, of Ti, moved 0.45 Å; less sure, for states deep in a bare slab's gap)"], "bonding": "shortest distance across 1.84 Å (C–Si, the film's atom first); contacts within 1.17 times their covalent radii and 0.7 Å of both atoms' shortest: C–Si 2.3 per nm² at 1.84–1.87 Å, Ti–N 12.5 per nm² at 1.99–2.58 Å, Ti–Si 7.9 per nm² at 2.61–3.16 Å", "structure": {"cell_A": [[-5.805, 0.0, 0.0], [-2.903, -15.194, 0.0], [0.0, 0.0, 44.8]], "symbols": "Si N N N Si Si N N Si Si N N N Si Si N N N Si Si N N Si Si N N N Si Si N N N Si Si N N Si Si N N N Si Si N N N Si Si N N Si Si N N N Si Si N N N Si Si N N Si Si N N N Si Si N N N Si Si N N Si Si N N N Si Si N N N Si Si N N Si Si N N N Si Si N N N Si Si N N Si Si N N N Si Si N N N Si Si N N Si Si N N N Si Si N N N Si Si N N Si Si N N N Si Si N N N Si Si N N Si Si N N N Si Si N N N Si Si N N Si Si N N N Si Ti Al Ti Ti C Ti Al Ti Ti C Ti Al Ti Ti C Ti Al Ti Ti C Ti Al Ti Ti C Ti Al Ti Ti C Ti Al Ti Ti C Ti Al Ti Ti C Ti Al Ti Ti C Ti Al Ti Ti C Ti Al Ti Ti C Ti Al Ti Ti C Ti Al Ti Ti C Ti Al Ti Ti C Ti Al Ti Ti C", "substrate_atoms": 168, "positions_from_the_learned_potential_A": [[-5.08, -0.23, 7.47], [-3.63, -3.8, 7.3], [-3.63, -1.03, 7.41], [-5.08, -6.21, 7.6], [-3.63, -5.27, 8.0], [-3.63, -2.59, 8.37], [-5.08, -2.32, 9.32], [-3.63, -5.25, 9.76], [-5.08, -5.19, 10.7], [-5.08, -2.2, 11.06], [-3.63, -1.36, 11.5], [-5.08, -6.58, 11.72], [-5.08, -3.79, 11.72], [-3.63, -7.38, 12.21], [-5.08, -4.01, 13.45], [-3.63, -0.0, 13.93], [-3.63, -4.82, 13.95], [-5.08, -2.43, 14.15], [-3.63, -1.59, 14.6], [-3.63, -6.22, 14.97], [-5.08, -6.19, 15.92], [-3.63, -1.41, 16.32], [-5.08, -1.38, 17.27], [-5.08, -6.0, 17.64], [-3.63, -5.17, 18.09], [-5.08, -2.78, 18.29], [-5.08, -7.6, 18.31], [-3.63, -3.58, 18.79], [-5.08, -0.22, 20.03], [-3.64, -3.8, 20.49], [-3.63, -1.02, 20.52], [-5.06, -6.23, 20.72], [-3.61, -5.39, 21.13], [-3.66, -2.42, 21.51], [-5.1, -2.39, 22.48], [-3.57, -5.19, 22.85], [-5.03, -5.16, 23.76], [-5.13, -2.36, 24.19], [-3.7, -1.5, 24.75], [-4.99, -6.49, 24.86], [-5.07, -3.89, 24.88], [-3.57, -7.38, 25.36], [-2.18, -0.23, 7.47], [-6.53, -3.8, 7.3], [-0.73, -1.03, 7.41], [-2.18, -6.21, 7.6], [-6.53, -5.27, 8.0], [-0.73, -2.59, 8.37], [-2.18, -2.32, 9.32], [-6.53, -5.25, 9.76], [-2.18, -5.19, 10.7], [-2.18, -2.2, 11.06], [-0.73, -1.36, 11.5], [-2.18, -6.58, 11.72], [-2.18, -3.79, 11.72], [-6.53, -7.38, 12.21], [-2.18, -4.01, 13.45], [-0.73, -0.0, 13.93], [-6.53, -4.82, 13.95], [-2.18, -2.43, 14.15], [-0.73, -1.59, 14.6], [-6.53, -6.22, 14.97], [-2.18, -6.19, 15.92], [-0.73, -1.41, 16.32], [-2.18, -1.38, 17.27], [-2.18, -6.0, 17.64], [-6.53, -5.17, 18.09], [-2.18, -2.78, 18.29], [-2.18, -7.6, 18.31], [-0.73, -3.58, 18.79], [-2.18, -0.22, 20.03], [-0.73, -3.8, 20.5], [-0.73, -1.02, 20.53], [-2.16, -6.22, 20.7], [-6.51, -5.4, 21.13], [-0.75, -2.42, 21.52], [-2.22, -2.39, 22.46], [-6.5, -5.23, 22.85], [-2.13, -5.12, 23.8], [-2.24, -2.34, 24.16], [-0.79, -1.51, 24.66], [-2.14, -6.47, 24.9], [-2.09, -3.84, 24.93], [-6.46, -7.26, 25.4], [-5.08, -7.83, 7.47], [-3.63, -11.4, 7.3], [-3.63, -8.63, 7.41], [-5.08, -13.8, 7.6], [-3.63, -12.86, 8.0], [-3.63, -10.19, 8.37], [-5.08, -9.92, 9.32], [-3.63, -12.85, 9.76], [-5.08, -12.78, 10.7], [-5.08, -9.79, 11.06], [-3.63, -8.96, 11.5], [-5.08, -14.18, 11.72], [-5.08, -11.39, 11.72], [-3.63, -14.98, 12.21], [-5.08, -11.61, 13.45], [-3.63, -7.6, 13.93], [-3.63, -12.42, 13.95], [-5.08, -10.03, 14.15], [-3.63, -9.19, 14.6], [-3.63, -13.82, 14.97], [-5.08, -13.79, 15.92], [-3.63, -9.0, 16.32], [-5.08, -8.97, 17.27], [-5.08, -13.6, 17.64], [-3.63, -12.77, 18.09], [-5.08, -10.37, 18.29], [-5.08, -15.19, 18.31], [-3.63, -11.18, 18.79], [-5.08, -7.81, 20.03], [-3.62, -11.4, 20.53], [-3.63, -8.61, 20.54], [-5.07, -13.84, 20.79], [-3.62, -12.99, 21.23], [-3.62, -10.01, 21.56], [-5.09, -9.98, 22.5], [-3.61, -12.8, 22.98], [-5.06, -12.73, 23.95], [-5.05, -9.78, 24.22], [-3.61, -8.87, 24.48], [-5.04, -14.23, 24.96], [-5.03, -11.34, 24.96], [-3.59, -15.13, 25.38], [-2.18, -7.83, 7.47], [-6.53, -11.4, 7.3], [-6.53, -8.63, 7.41], [-7.98, -13.8, 7.6], [-6.53, -12.86, 8.0], [-6.53, -10.19, 8.37], [-2.18, -9.92, 9.32], [-6.53, -12.85, 9.76], [-7.98, -12.78, 10.7], [-2.18, -9.79, 11.06], [-6.53, -8.96, 11.5], [-7.98, -14.18, 11.72], [-2.18, -11.39, 11.72], [-6.53, -14.98, 12.21], [-7.98, -11.61, 13.45], [-6.53, -7.6, 13.93], [-6.53, -12.42, 13.95], [-2.18, -10.03, 14.15], [-6.53, -9.19, 14.6], [-6.53, -13.82, 14.97], [-7.98, -13.79, 15.92], [-6.53, -9.0, 16.32], [-2.18, -8.97, 17.27], [-7.98, -13.6, 17.64], [-6.53, -12.77, 18.09], [-2.18, -10.37, 18.29], [-7.98, -15.19, 18.31], [-6.53, -11.18, 18.79], [-2.18, -7.81, 20.03], [-6.52, -11.42, 20.52], [-6.53, -8.61, 20.53], [-7.97, -13.84, 20.79], [-6.52, -13.0, 21.23], [-6.52, -10.02, 21.53], [-2.15, -9.98, 22.49], [-6.51, -12.82, 22.99], [-7.97, -12.71, 23.94], [-2.16, -9.76, 24.2], [-6.51, -8.9, 24.73], [-7.99, -14.17, 24.97], [-7.95, -11.32, 24.96], [-6.52, -15.06, 25.35], [-6.34, -6.65, 37.5], [-3.43, -6.65, 37.41], [-4.88, -5.13, 35.49], [-4.88, -8.17, 35.49], [-6.34, -6.65, 35.5], [-6.33, -6.65, 33.43], [-3.43, -6.65, 33.43], [-4.9, -5.1, 31.37], [-4.9, -8.16, 31.3], [-6.34, -6.63, 31.33], [-6.37, -6.43, 29.25], [-3.47, -6.54, 29.33], [-5.02, -4.83, 26.68], [-4.84, -8.3, 27.62], [-6.4, -6.78, 27.17], [-3.43, -9.69, 37.5], [-6.33, -9.69, 37.41], [-1.98, -8.17, 35.49], [-7.79, -11.21, 35.49], [-3.43, -9.69, 35.5], [-3.43, -9.69, 33.43], [-6.34, -9.68, 33.43], [-1.99, -8.15, 31.33], [-7.76, -11.19, 31.46], [-3.44, -9.68, 31.39], [-3.41, -9.98, 29.38], [-6.34, -9.75, 29.37], [-2.12, -8.25, 27.67], [-7.57, -11.13, 26.91], [-3.42, -9.86, 27.32], [-0.53, -0.57, 37.5], [-3.43, -0.57, 37.41], [-7.79, -14.25, 35.49], [-4.88, -2.09, 35.49], [-0.53, -0.57, 35.5], [-0.53, -0.57, 33.43], [-3.43, -0.57, 33.43], [-7.85, -14.21, 31.4], [-4.83, -2.06, 31.39], [-0.53, -0.58, 31.35], [-0.54, -0.72, 29.27], [-3.47, -0.53, 29.46], [-7.89, -14.05, 27.35], [-4.36, -1.74, 27.19], [-0.51, -0.53, 27.13], [-6.34, -12.73, 37.5], [-3.43, -12.72, 37.41], [-4.88, -11.21, 35.49], [-4.88, -14.25, 35.49], [-6.34, -12.73, 35.5], [-6.33, -12.73, 33.43], [-3.43, -12.72, 33.43], [-4.86, -11.25, 31.45], [-4.94, -14.31, 31.37], [-6.35, -12.75, 31.4], [-6.35, -12.6, 29.38], [-3.48, -12.8, 29.34], [-4.61, -11.5, 26.89], [-5.11, -14.39, 27.46], [-6.31, -12.7, 27.33], [-3.43, -3.61, 37.5], [-6.33, -3.61, 37.41], [-1.98, -2.09, 35.49], [-1.98, -5.13, 35.49], [-3.43, -3.61, 35.5], [-3.43, -3.61, 33.43], [-6.34, -3.61, 33.43], [-1.92, -2.15, 31.43], [-2.0, -5.13, 31.41], [-3.42, -3.6, 31.36], [-3.32, -3.59, 29.3], [-6.26, -3.59, 29.16], [-1.53, -2.44, 26.8], [-2.13, -5.15, 26.78], [-3.38, -3.52, 27.28]], "relaxed_positions_A": [[-5.08, -0.23, 7.47], [-3.63, -3.8, 7.3], [-3.63, -1.03, 7.41], [-5.08, -6.21, 7.6], [-3.63, -5.27, 8.0], [-3.63, -2.59, 8.37], [-5.08, -2.32, 9.32], [-3.63, -5.25, 9.76], [-5.08, -5.19, 10.7], [-5.08, -2.2, 11.06], [-3.63, -1.36, 11.5], [-5.08, -6.58, 11.72], [-5.08, -3.79, 11.72], [-3.63, -7.38, 12.21], [-5.08, -4.01, 13.45], [-3.63, 0.0, 13.93], [-3.63, -4.82, 13.95], [-5.08, -2.43, 14.15], [-3.63, -1.59, 14.6], [-3.63, -6.22, 14.97], [-5.08, -6.19, 15.92], [-3.63, -1.41, 16.32], [-5.08, -1.38, 17.27], [-5.08, -6.0, 17.64], [-3.63, -5.17, 18.09], [-5.08, -2.78, 18.29], [-5.08, -7.6, 18.31], [-3.63, -3.58, 18.79], [-5.08, -0.22, 20.03], [-3.64, -3.8, 20.49], [-3.63, -1.03, 20.51], [-5.06, -6.22, 20.7], [-3.61, -5.39, 21.14], [-3.67, -2.42, 21.52], [-5.11, -2.39, 22.49], [-3.57, -5.18, 22.84], [-5.03, -5.17, 23.76], [-5.14, -2.35, 24.22], [-3.71, -1.5, 24.77], [-4.98, -6.51, 24.83], [-5.08, -3.9, 24.87], [-3.57, -7.39, 25.42], [-2.18, -0.23, 7.47], [-6.53, -3.8, 7.3], [-0.73, -1.03, 7.41], [-2.18, -6.21, 7.6], [-6.53, -5.27, 8.0], [-0.73, -2.59, 8.37], [-2.18, -2.32, 9.32], [-6.53, -5.25, 9.76], [-2.18, -5.19, 10.7], [-2.18, -2.2, 11.06], [-0.73, -1.36, 11.5], [-2.18, -6.58, 11.72], [-2.18, -3.79, 11.72], [-6.53, -7.38, 12.21], [-2.18, -4.01, 13.45], [-0.73, 0.0, 13.93], [-6.53, -4.82, 13.95], [-2.18, -2.43, 14.15], [-0.73, -1.59, 14.6], [-6.53, -6.22, 14.97], [-2.18, -6.19, 15.92], [-0.73, -1.41, 16.32], [-2.18, -1.38, 17.27], [-2.18, -6.0, 17.64], [-6.53, -5.17, 18.09], [-2.18, -2.78, 18.29], [-2.18, -7.6, 18.31], [-0.73, -3.58, 18.79], [-2.18, -0.22, 20.03], [-0.74, -3.8, 20.5], [-0.73, -1.03, 20.52], [-2.16, -6.22, 20.69], [-6.52, -5.4, 21.14], [-0.75, -2.42, 21.53], [-2.22, -2.39, 22.47], [-6.49, -5.23, 22.85], [-2.13, -5.13, 23.8], [-2.26, -2.34, 24.18], [-0.81, -1.52, 24.67], [-2.14, -6.49, 24.88], [-2.1, -3.86, 24.94], [-6.44, -7.26, 25.4], [-5.08, -7.83, 7.47], [-3.63, -11.4, 7.3], [-3.63, -8.63, 7.41], [-5.08, -13.8, 7.6], [-3.63, -12.86, 8.0], [-3.63, -10.19, 8.37], [-5.08, -9.92, 9.32], [-3.63, -12.85, 9.76], [-5.08, -12.78, 10.7], [-5.08, -9.79, 11.06], [-3.63, -8.96, 11.5], [-5.08, -14.18, 11.72], [-5.08, -11.39, 11.72], [-3.63, -14.98, 12.21], [-5.08, -11.61, 13.45], [-3.63, -7.6, 13.93], [-3.63, -12.42, 13.95], [-5.08, -10.03, 14.15], [-3.63, -9.19, 14.6], [-3.63, -13.82, 14.97], [-5.08, -13.79, 15.92], [-3.63, -9.0, 16.32], [-5.08, -8.97, 17.27], [-5.08, -13.6, 17.64], [-3.63, -12.77, 18.09], [-5.08, -10.37, 18.29], [-5.08, -15.19, 18.31], [-3.63, -11.18, 18.79], [-5.08, -7.81, 20.03], [-3.62, -11.4, 20.52], [-3.63, -8.62, 20.53], [-5.07, -13.84, 20.78], [-3.62, -12.99, 21.24], [-3.62, -10.01, 21.56], [-5.08, -9.99, 22.5], [-3.61, -12.8, 22.98], [-5.05, -12.73, 23.96], [-5.05, -9.78, 24.24], [-3.6, -8.87, 24.51], [-5.04, -14.24, 24.95], [-5.01, -11.34, 24.97], [-3.59, -15.13, 25.4], [-2.18, -7.83, 7.47], [-6.53, -11.4, 7.3], [-6.53, -8.63, 7.41], [-7.98, -13.8, 7.6], [-6.53, -12.86, 8.0], [-6.53, -10.19, 8.37], [-2.18, -9.92, 9.32], [-6.53, -12.85, 9.76], [-7.98, -12.78, 10.7], [-2.18, -9.79, 11.06], [-6.53, -8.96, 11.5], [-7.98, -14.18, 11.72], [-2.18, -11.39, 11.72], [-6.53, -14.98, 12.21], [-7.98, -11.61, 13.45], [-6.53, -7.6, 13.93], [-6.53, -12.42, 13.95], [-2.18, -10.03, 14.15], [-6.53, -9.19, 14.6], [-6.53, -13.82, 14.97], [-7.98, -13.79, 15.92], [-6.53, -9.0, 16.32], [-2.18, -8.97, 17.27], [-7.98, -13.6, 17.64], [-6.53, -12.77, 18.09], [-2.18, -10.37, 18.29], [-7.98, -15.19, 18.31], [-6.53, -11.18, 18.79], [-2.18, -7.81, 20.03], [-6.52, -11.41, 20.52], [-6.53, -8.62, 20.52], [-7.97, -13.84, 20.78], [-6.52, -13.0, 21.24], [-6.52, -10.03, 21.55], [-2.15, -9.99, 22.49], [-6.5, -12.82, 22.98], [-7.96, -12.72, 23.95], [-2.15, -9.77, 24.22], [-6.5, -8.88, 24.72], [-7.98, -14.19, 24.96], [-7.92, -11.33, 24.96], [-6.51, -15.05, 25.44], [-6.31, -6.68, 37.56], [-3.4, -6.68, 37.46], [-4.86, -5.16, 35.54], [-4.86, -8.2, 35.54], [-6.31, -6.68, 35.56], [-6.31, -6.68, 33.49], [-3.41, -6.68, 33.49], [-4.88, -5.11, 31.41], [-4.86, -8.19, 31.33], [-6.3, -6.67, 31.36], [-6.34, -6.47, 29.26], [-3.42, -6.62, 29.39], [-5.05, -4.79, 26.69], [-4.81, -8.32, 27.68], [-6.37, -6.74, 27.17], [-3.41, -9.72, 37.56], [-6.31, -9.72, 37.46], [-1.95, -8.2, 35.54], [-7.76, -11.24, 35.54], [-3.41, -9.72, 35.56], [-3.4, -9.72, 33.49], [-6.31, -9.72, 33.49], [-1.95, -8.19, 31.34], [-7.75, -11.24, 31.51], [-3.41, -9.7, 31.43], [-3.4, -9.97, 29.41], [-6.31, -9.81, 29.43], [-2.03, -8.32, 27.7], [-7.69, -11.22, 26.93], [-3.42, -9.86, 27.35], [-0.5, -0.6, 37.56], [-3.4, -0.6, 37.46], [-7.76, -14.28, 35.54], [-4.86, -2.12, 35.54], [-0.5, -0.6, 35.56], [-0.5, -0.6, 33.49], [-3.41, -0.6, 33.49], [-7.81, -14.24, 31.43], [-4.82, -2.1, 31.4], [-0.5, -0.6, 31.39], [-0.52, -0.74, 29.29], [-3.43, -0.54, 29.48], [-7.89, -14.1, 27.44], [-4.38, -1.8, 27.24], [-0.49, -0.58, 27.14], [-6.31, -12.76, 37.56], [-3.4, -12.76, 37.46], [-4.86, -11.24, 35.54], [-4.86, -14.28, 35.54], [-6.31, -12.76, 35.56], [-6.31, -12.76, 33.49], [-3.41, -12.76, 33.49], [-4.84, -11.27, 31.5], [-4.9, -14.32, 31.41], [-6.32, -12.78, 31.44], [-6.33, -12.62, 29.41], [-3.46, -12.79, 29.42], [-4.76, -11.43, 26.95], [-5.04, -14.36, 27.49], [-6.33, -12.75, 27.36], [-3.41, -3.64, 37.56], [-6.31, -3.64, 37.46], [-1.95, -2.12, 35.54], [-1.95, -5.16, 35.54], [-3.41, -3.64, 35.56], [-3.4, -3.64, 33.49], [-6.31, -3.64, 33.49], [-1.88, -2.18, 31.45], [-1.96, -5.16, 31.44], [-3.39, -3.63, 31.4], [-3.3, -3.63, 29.32], [-6.23, -3.61, 29.25], [-1.42, -2.51, 26.79], [-2.13, -5.16, 26.73], [-3.35, -3.56, 27.32]], "largest_force_eV_per_A": 0.077}, "notes_on_the_results": {"warnings": ["Alone, the slab of Si₃N₄ has states deep in its gap, as a face that isn't fully reconstructed does. Its bare levels, the dipole and the work may therefore be far from a real surface's, and so may the line-up where the crystals hardly bond."]}, "run_times": ["structure search with the learned potential PET-MAD and D3 (243 atoms): 980 s on 16 vCPUs (AMD EPYC).", "r²SCAN+rVV10 potentials and edges of a bulk crystal in our DFT code (14 atoms): 7 s on 16 vCPUs (AMD EPYC).", "HSE06 band edges of a bulk crystal in our DFT code (14 atoms): 12 s on 16 vCPUs (AMD EPYC).", "r²SCAN+rVV10 relaxation of a slab in our DFT code, 5 runs (75 to 243 atoms): 107 to 1,381 s each on 16 vCPUs (AMD EPYC).", "r²SCAN+rVV10 single point of a slab in our DFT code, 5 runs (75 to 243 atoms): 54 to 472 s each on 16 vCPUs (AMD EPYC, Intel Xeon)."]}